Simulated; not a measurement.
{"material": "F-43m GaAs(100) on I-4 Hg₂GeSe₄(001)", "family": "junctions of semiconductors and insulators", "design": {"substrate": "Hg2GeSe4", "film": "GaAs", "fit": 1}, "method": "One abrupt interface between two stoichiometric slabs in vacuum, at 0 K, with the film strained to the substrate. Indices are on the axes of each space group's standard setting. Each crystal was relaxed beforehand in r²SCAN+rVV10 in VASP. The learned potential PET-MAD ranked its faces and endings, and with D3 chose the arrangement, and but for magnetic metals and some other magnets set the film's thinning and inner displacements and each slab's far face, which DFT holds as they are. r²SCAN+rVV10 in our DFT code (PAW, 480 eV, dipole correction) relaxed up to 6 Å on each side of the interface, and the same atoms of each slab alone, for up to three pairs of endings. The values are those of the pair with the highest work of separation less the cost of its two cuts, which is the potential's less what the bare slabs gain in DFT. Band edges are those of the unstrained bulk crystals in HSE06, plus any spin–orbit shift from r²SCAN in VASP, lined up by the atoms' potentials in each slab's middle, and followed to the interface along any field there.", "check_against_measurements": {"summary": "The valence offsets were compared with published measurements on 103 pairs, whatever face was measured, and the conduction offsets on 40, many of them derived from measured gaps. They were 0.91 and 0.93 eV off (root mean square). Half of the valence offsets were within 0.38 eV, but 19 missed by over 1 eV, and the worst by 3.9 eV. Sorted afterwards, those with a face that is said to be made neutral by a partly filled plane, or with a warning of a field, did no better than predicting no change, and those with a gap of over 6 eV were about 1.2 eV off. The work and the dipole are unchecked. About a fifth of the library was added after this comparison: most of its magnets, ordered alloys and semimetals, every crystal of over 24 atoms, and those with Pr, Nd or a noble gas.", "properties": {"valence offset": {"bar": "missed, with a mean error in a change of 0.92 eV, against a bar of 0.35 and 1.76 for predicting no change", "least_change_taken_as_resolved": "0.95 eV"}, "conduction offset": {"bar": "missed, with a mean error in a change of 0.70 eV, against a bar of 0.35 and 1.42 for predicting no change", "least_change_taken_as_resolved": "0.95 eV"}}}, "known_limit": "Our DFT code often warns that a k-mesh, which is shifted off Γ, lacks the crystal's symmetry. For 107 bulk crystals with that warning, the HSE06 gaps were within 0.1 eV of VASP's. Its effect on the slabs is untested.", "warnings": ["Nothing tests how far the two crystals would react in time, or whether this interface could be grown. Other faces, endings or oxygen contents can give very different values."], "caution": "Some of these results are doubtful; see the notes after them.", "substrate": {"formula": "Hg2GeSe4", "space_group": "I-4", "lattice_lengths_A": [5.728, 5.728, 11.331], "face": "(001)", "cells_in_the_ending": 2, "outer_planes_before_relaxing": "Hg, Se₄ at 1.3 Å, Hg₂Ge₂ at 2.8 Å", "on_the_relaxed_bare_face": "each element's outermost atom lies at a depth of 0.0 Å for Hg, 0.1 Å for Se and 1.5 Å for Ge", "hse06_gap_eV": 1.12, "r2scan_rvv10_gap_without_spin_orbit_coupling_eV": 0.77, "spin_orbit_coupling_included": true, "bare_ionisation_energy_eV": 5.76, "bare_electron_affinity_eV": 4.64}, "film": {"formula": "GaAs", "space_group": "F-43m", "lattice_lengths_A": [5.65, 5.65, 5.65], "face": "(100)", "cells_in_the_ending": 2, "outer_planes_before_relaxing": "Ga, As₂ at 1.4 Å, Ga₂ at 2.8 Å", "on_the_relaxed_bare_face": "each element's outermost atom lies at a depth of 0.0 Å for Ga and 0.1 Å for As", "note": "The lattice lengths are the unstrained crystal's, and the bare levels the strained film's.", "hse06_gap_eV": 1.31, "r2scan_rvv10_gap_without_spin_orbit_coupling_eV": 1.02, "spin_orbit_coupling_included": true, "bare_ionisation_energy_eV": 4.92, "bare_electron_affinity_eV": 3.61}, "fit": "4 cells of GaAs(100) on 2 of Hg₂GeSe₄(001), with [010] along [010], in 65.6 Å² and 120 atoms; the film is strained by +1.4% and +1.4% in the plane and −1.2% along its normal", "values": {"valence_offset_eV": 1.48, "conduction_offset_eV": 1.66, "work_of_separation_J_per_m2": 1.03, "shortest_distance_across_A": 2.51, "interface_dipole_eV": 0.63, "alignment": "a broken gap (type III), with the lower conduction edge in Hg₂GeSe₄ and the higher valence edge in GaAs"}, "standard_errors": {"valence_offset_eV": 0.2, "conduction_offset_eV": 0.2, "interface_dipole_eV": 0.2}, "definitions": {"valence_offset_eV": "The film's valence edge less the substrate's.", "conduction_offset_eV": "The film's conduction edge less the substrate's.", "work_of_separation_J_per_m2": "The energy to part the interface into two relaxed slabs, with the film still strained.", "shortest_distance_across_A": "The shortest distance between an atom of the substrate and one of the film.", "interface_dipole_eV": "How far joining raises the film's levels against the substrate's, from where a common vacuum level puts them.", "standard_errors": "Rough allowances for tied endings, a field in a slab, charge in r²SCAN's bands or a semimetal's gap on the k-mesh. They aren't statistical, and leave out the method's own error."}, "search": ["the learned potential PET-MAD, with D3's dispersion, relaxed 32 placings of 2 pairs of endings, and has a work of separation of 1.03 J/m² for this one", "Hg₂GeSe₄(001) is made neutral by a partly filled outer plane, and ends, before relaxing and in 2 cells of its face, in Hg, Se₄ at 1.3 Å, Hg₂Ge₂ at 2.8 Å", "GaAs(100) is made neutral by a partly filled outer plane, and ends, before relaxing and in 2 cells of its face, in Ga, As₂ at 1.4 Å, Ga₂ at 2.8 Å"], "other_endings": ["in the same DFT with GaAs ending in As, Ga₂ at 1.4 Å, As₂ at 2.8 Å, which ranks 0.71 J/m² behind: valence offset +0.69 eV, conduction offset +0.88 eV, dipole +0.91 eV and work of separation 0.69 J/m², with a bare ionisation energy of 5.98 eV for GaAs and As–Se nearest across (its joined cell's furthest atom, of Hg, moved 1.54 Å; less sure, for states deep in a bare slab's gap and a rearranged joined cell)"], "bonding": "shortest distance across 2.51 Å (As–Hg, the film's atom first); contacts within 1.17 times their covalent radii and 0.7 Å of both atoms' shortest: As–Hg 3.0 per nm² at 2.51 Å, Ga–Se 6.1 per nm² at 2.54–2.58 Å", "structure": {"cell_A": [[0.0, 5.728, 0.0], [-11.456, 0.0, 0.0], [0.0, 0.0, 56.0]], "symbols": "Hg Se Se Se Se Hg Ge Hg Ge Se Se Se Se Hg Hg Se Se Se Se Hg Ge Hg Ge Se Se Se Se Hg Hg Se Se Se Se Hg Ge Hg Ge Se Se Se Se Hg Hg Se Se Se Se Hg Ge Hg Ge Se Se Se Se Hg Ga As As Ga Ga As As Ga Ga As As Ga Ga As As Ga Ga As As Ga Ga As As Ga Ga As As Ga Ga As As Ga Ga As As Ga Ga As As Ga Ga As As Ga Ga As As Ga Ga As As Ga Ga As As Ga Ga As As Ga Ga As As Ga", "substrate_atoms": 56, "positions_from_the_learned_potential_A": [[-2.87, 0.0, 6.67], [-1.01, 4.12, 6.92], [-10.27, 1.37, 6.79], [-6.92, 4.37, 6.79], [-4.73, 1.61, 6.92], [-8.59, 2.87, 8.15], [-11.28, 0.02, 8.36], [-2.87, 2.87, 8.66], [-5.91, 5.71, 8.35], [-9.91, 4.57, 9.87], [-1.43, 1.02, 9.87], [-4.31, 4.71, 9.87], [-7.27, 1.16, 9.88], [-0.0, 2.86, 11.21], [-5.73, 2.86, 11.21], [-9.68, 1.37, 12.55], [-7.5, 4.36, 12.55], [-3.95, 1.37, 12.55], [-1.78, 4.36, 12.55], [-5.73, 5.73, 14.04], [-8.59, 2.86, 14.04], [-0.0, 5.73, 14.04], [-2.86, 2.86, 14.04], [-7.1, 1.78, 15.53], [-10.09, 3.95, 15.53], [-1.37, 1.78, 15.53], [-4.36, 3.95, 15.53], [-8.59, 5.73, 16.87], [-2.86, 5.73, 16.87], [-6.82, 4.23, 18.21], [-4.64, 1.5, 18.21], [-1.09, 4.23, 18.21], [-10.37, 1.5, 18.21], [-2.86, 2.86, 19.71], [-5.73, 5.73, 19.71], [-8.59, 2.86, 19.71], [-0.0, 5.73, 19.71], [-4.23, 4.64, 21.2], [-7.22, 1.09, 21.2], [-9.96, 4.64, 21.2], [-1.5, 1.09, 21.2], [-5.69, 2.83, 22.44], [-0.03, 2.89, 22.44], [-3.93, 1.43, 23.92], [-1.79, 4.29, 23.93], [-9.68, 1.39, 23.86], [-7.5, 4.33, 23.87], [-0.12, 0.18, 25.2], [-2.87, 2.86, 25.5], [-5.61, 5.54, 25.2], [-8.59, 2.86, 25.37], [-1.62, 1.43, 26.98], [-4.11, 4.28, 26.98], [-7.07, 1.6, 26.75], [-10.11, 4.11, 26.74], [-8.6, 5.71, 28.44], [-2.86, 5.72, 49.33], [-10.21, 4.1, 49.25], [-1.24, 1.61, 49.25], [-8.59, 2.86, 47.76], [-0.0, 5.72, 47.76], [-10.02, 1.42, 46.33], [-1.43, 4.29, 46.33], [-8.59, 5.72, 44.94], [-11.46, 2.85, 44.94], [-10.02, 4.28, 43.55], [-1.43, 1.42, 43.55], [-8.59, 2.85, 42.15], [-11.46, 5.72, 42.15], [-10.02, 1.42, 40.76], [-1.43, 4.28, 40.76], [-2.86, 5.72, 39.36], [-11.46, 2.85, 39.36], [-10.02, 4.28, 37.97], [-1.43, 1.42, 37.97], [-8.59, 2.85, 36.57], [-11.46, 5.72, 36.57], [-10.02, 1.42, 35.18], [-1.43, 4.28, 35.18], [-2.86, 5.72, 33.77], [-0.01, 2.84, 33.76], [-10.03, 4.3, 32.41], [-1.47, 1.44, 32.38], [-2.86, 2.85, 30.86], [-0.11, 5.65, 31.02], [-10.16, 1.49, 29.71], [-1.61, 4.51, 29.47], [-0.18, 2.9, 28.43], [-8.59, 5.72, 49.33], [-4.48, 4.1, 49.25], [-6.97, 1.61, 49.25], [-2.86, 2.86, 47.76], [-5.73, 5.72, 47.76], [-4.29, 1.42, 46.33], [-7.16, 4.29, 46.33], [-2.86, 5.72, 44.94], [-5.73, 2.85, 44.94], [-4.3, 4.28, 43.55], [-7.16, 1.42, 43.55], [-2.86, 2.85, 42.15], [-5.73, 5.72, 42.15], [-4.3, 1.42, 40.76], [-7.16, 4.28, 40.76], [-8.59, 5.72, 39.36], [-5.73, 2.85, 39.36], [-4.3, 4.28, 37.97], [-7.16, 1.42, 37.97], [-2.86, 2.85, 36.57], [-5.73, 5.72, 36.57], [-4.3, 1.42, 35.18], [-7.16, 4.28, 35.18], [-8.59, 5.72, 33.79], [-5.71, 2.87, 33.76], [-4.25, 4.27, 32.38], [-7.16, 1.4, 32.41], [-8.59, 2.85, 31.05], [-5.62, 0.06, 31.02], [-4.12, 1.2, 29.47], [-7.03, 4.22, 29.71], [-5.56, 2.8, 28.43]], "relaxed_positions_A": [[-2.87, 0.0, 6.67], [-1.01, 4.12, 6.92], [-10.27, 1.37, 6.79], [-6.92, 4.37, 6.79], [-4.73, 1.61, 6.92], [-8.59, 2.87, 8.15], [-11.28, 0.02, 8.36], [-2.87, 2.87, 8.66], [-5.91, 5.71, 8.35], [-9.91, 4.57, 9.87], [-1.43, 1.02, 9.87], [-4.31, 4.71, 9.87], [-7.27, 1.16, 9.88], [0.0, 2.86, 11.21], [-5.73, 2.86, 11.21], [-9.68, 1.37, 12.55], [-7.5, 4.36, 12.55], [-3.95, 1.37, 12.55], [-1.78, 4.36, 12.55], [-5.73, 5.73, 14.04], [-8.59, 2.86, 14.04], [0.0, 5.73, 14.04], [-2.86, 2.86, 14.04], [-7.1, 1.78, 15.53], [-10.09, 3.95, 15.53], [-1.37, 1.78, 15.53], [-4.36, 3.95, 15.53], [-8.59, 5.73, 16.87], [-2.86, 5.73, 16.87], [-6.82, 4.23, 18.21], [-4.64, 1.5, 18.21], [-1.09, 4.23, 18.21], [-10.37, 1.5, 18.21], [-2.86, 2.86, 19.71], [-5.73, 5.73, 19.71], [-8.59, 2.86, 19.71], [0.0, 5.73, 19.71], [-4.23, 4.64, 21.2], [-7.22, 1.09, 21.2], [-9.96, 4.64, 21.2], [-1.5, 1.09, 21.2], [-5.7, 2.84, 22.53], [-0.03, 2.89, 22.53], [-3.93, 1.41, 23.9], [-1.8, 4.31, 23.9], [-9.66, 1.37, 23.83], [-7.52, 4.35, 23.83], [-0.1, 0.2, 25.24], [-2.86, 2.86, 25.48], [-5.63, 5.52, 25.24], [-8.59, 2.86, 25.35], [-1.64, 1.41, 26.97], [-4.09, 4.3, 26.97], [-7.09, 1.61, 26.72], [-10.1, 4.1, 26.72], [-8.59, 5.72, 28.47], [-2.86, 5.72, 49.29], [-10.21, 4.1, 49.2], [-1.24, 1.62, 49.2], [-8.59, 2.86, 47.71], [-0.0, 5.72, 47.71], [-10.02, 1.42, 46.29], [-1.43, 4.29, 46.28], [-8.59, 5.72, 44.9], [-11.46, 2.86, 44.9], [-10.02, 4.29, 43.5], [-1.43, 1.42, 43.5], [-8.59, 2.86, 42.11], [-11.46, 5.72, 42.11], [-10.02, 1.42, 40.71], [-1.43, 4.29, 40.71], [-2.86, 5.72, 39.32], [-11.46, 2.86, 39.32], [-10.02, 4.29, 37.92], [-1.43, 1.42, 37.92], [-8.59, 2.86, 36.53], [-11.46, 5.72, 36.53], [-10.02, 1.42, 35.13], [-1.43, 4.29, 35.13], [-2.87, 5.72, 33.74], [-0.01, 2.84, 33.73], [-10.03, 4.31, 32.36], [-1.47, 1.44, 32.34], [-2.87, 2.85, 30.83], [-0.12, 5.64, 30.98], [-10.18, 1.5, 29.69], [-1.62, 4.52, 29.42], [-0.18, 2.91, 28.41], [-8.59, 5.72, 49.29], [-4.49, 4.1, 49.2], [-6.97, 1.62, 49.2], [-2.87, 2.86, 47.71], [-5.73, 5.72, 47.71], [-4.3, 1.42, 46.29], [-7.16, 4.29, 46.28], [-2.86, 5.72, 44.9], [-5.73, 2.86, 44.9], [-4.3, 4.29, 43.5], [-7.16, 1.42, 43.5], [-2.86, 2.86, 42.11], [-5.73, 5.72, 42.11], [-4.3, 1.42, 40.71], [-7.16, 4.29, 40.71], [-8.59, 5.72, 39.32], [-5.73, 2.86, 39.32], [-4.3, 4.29, 37.92], [-7.16, 1.42, 37.92], [-2.86, 2.86, 36.53], [-5.73, 5.72, 36.53], [-4.3, 1.42, 35.13], [-7.16, 4.29, 35.13], [-8.59, 5.72, 33.76], [-5.72, 2.87, 33.73], [-4.26, 4.27, 32.34], [-7.16, 1.4, 32.36], [-8.59, 2.85, 31.01], [-5.62, 0.07, 30.98], [-4.11, 1.19, 29.42], [-7.01, 4.21, 29.69], [-5.55, 2.8, 28.41]], "largest_force_eV_per_A": 0.015}, "notes_on_the_results": {"warnings": ["Hg₂GeSe₄'s bare levels, and so the dipole, are those of its partly filled plane, and may be far from a real surface's. So may the line-up, where the crystals hardly bond.", "GaAs's bare levels, and so the dipole, are those of its partly filled plane, and may be far from a real surface's. So may the line-up, where the crystals hardly bond.", "In r²SCAN's narrower gaps the two crystals' bands overlap, so charge that passes between them may make the offsets too small."]}, "run_times": ["structure search with the learned potential PET-MAD and D3 (120 atoms): 349 s on 16 vCPUs (AMD EPYC).", "r²SCAN+rVV10 potentials and edges of a bulk crystal in our DFT code, 2 runs (2 to 7 atoms): 9 to 12 s each on 16 vCPUs (AMD EPYC, Intel Xeon).", "HSE06 band edges of a bulk crystal in our DFT code, 2 runs (2 to 7 atoms): 11 to 19 s each on 16 vCPUs (AMD EPYC, Intel Xeon).", "r²SCAN+rVV10 relaxation of a slab in our DFT code, 5 runs (56 to 120 atoms): 67 to 652 s each on 16 vCPUs (AMD EPYC, Intel Xeon).", "r²SCAN+rVV10 single point of a slab in our DFT code, 5 runs (56 to 120 atoms): 45 to 339 s each on 16 vCPUs (AMD EPYC)."]}